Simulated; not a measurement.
{"reaction": "Ru(C2H5)Cp(CO)2 + Si(CH3)(OSiH3)3 → Ru(CH3)Cp(CO)2 + Si(OSiH3)3(CH2CH3)", "site": "Si(CH3)(OSiH3)3 stands for a methyl. The surface is a low-k SiOCH.", "what": "Exchange. It breaks Ru–C and Si–C, and makes Ru–C and Si–C.", "abbreviations": {"Cp": "cyclopentadienyl, C5H5"}, "about": "In area-selective deposition, unwanted growth often starts at a few sites or flaws of the surface that should stay bare. This is one first reaction at such a site, of a precursor, a fragment of one, an inhibitor, a co-reactant or a by-product. The second reactant is a small molecule that stands for one site of a surface, and its other groups only cap the bonds that would go on into the solid. It's free in the gas, so it lacks the solid's stiffness, crowding and neighbouring sites, and a cap that bends round and binds can set a value or a trend. Each molecule is taken as a monomer, though some dimerise, as many of Al's do. The entropies and rates are those of two free molecules, so they don't give a chance of sticking to a surface. The reaction was listed by rule, so the same pair may react faster in another way, and its molecules may never have been made. A complex may be held by a cap, and needn't be the lowest. Formulas show which atoms were joined at the start, and no multiple bonds.", "method": {"program": "PySCF 2.15.1, in Gaussian basis sets with density fitting. Elements beyond Kr have scalar-relativistic core potentials, and lighter ones no relativity.", "search": "The learned potential OrbMol-v2 searched each molecule's shapes, conformers and spins. It sought the path from random guesses with the bonds half made, and by drawing the free molecules together, and followed each saddle down on both sides. Isomers of one complex are taken to interconvert freely.", "structures": "The lowest few forms of each molecule and the lowest path's saddles were relaxed in ωB97X-D3(BJ), in def2-TZVP with def2-SVP on C and H. So were that path's intermediates, and the reactants' complex and the deepest one where the potential binds them by over 34 kJ/mol, in one whole spin. That functional also gave the harmonic vibrations (by finite differences), the dipoles, the Mayer bond orders and the Hirshfeld charges, whose free atoms are spherical, spin-restricted Hartree–Fock ones.", "energies": "Single points on those structures in def2-TZVPD, with no counterpoise correction. ωB97M-V is the main method, and each molecule has the spin that is lowest in it. Open shells are unrestricted, and so is a singlet saddle, pair's complex or molecule with a partly filled d shell, where ωB97X-D3(BJ) finds that lower. Those states were tested for stability only in that functional, from which the others start. The d⁰ molecules of Cr, Ru and Os were tested too, unless a doubt says otherwise, but are taken as open shells only where all four functionals prefer that by 8 kJ/mol or more, since exact exchange favours it. Other singlet molecules are restricted and untested. r²SCAN has no exact exchange, and usually puts barriers too low. Spin–orbit coupling is left out, but for the levels of free O, OH and halogen atoms, which are from separate first-order PBE0 runs in our DFT code.", "thermal_terms": "Ideal gases at 1 bar, of rigid rotors with unscaled harmonic vibrations, each in one conformer. The entropy of modes under about 100 cm⁻¹ is damped by Grimme's formula. All the methods share these terms.", "rates": "Transition-state theory from the free reactants over each saddle, with Eckart's tunnelling. That is in series with their meeting, as hard spheres 5 Å across, and with the products' parting, by detailed balance with such a meeting (or for a single product, with its falling apart at kT/h). They're forward rates, in the limit of high pressure, with any complex in a steady state. An error of 10 kJ/mol changes one eightfold at 300 °C. The shared entropies' error can be tenfold too, and isn't in the spread."}, "known_errors": ["Against measurements on small molecules, ωB97M-V missed three of our five marks. Its reaction enthalpies are off by 7 kJ/mol on average (8%) in 27 cases with no transition metal, which passed, and by 20 (24%) in 14 with one, which missed. Its 16 rates of abstraction are off threefold on average, which passed. Its 12 other rates are off twentyfold, and their changes between like cases by 106%, which missed. The worst are its only two of transition metals: Ti(NMe2)4 with NH3 is ten million times too slow, for no known reason, and Fe(CO)4 with H2, which changes spin, 20,000 times too fast. Its 20 activation energies are off by 7 kJ/mol (42%), which missed. In that order CCSD(T), which lacks that Ti case, is off by 6%, 16%, elevenfold, eightfold and 21%. Four more cases have no calculated rate. Nearly all the rates are of silanes and germanes, and none is of Mo, W, Ru, Rh or Ir, nor of an exchange between centres, a silylation, an addition to an oxo or a transfer of O.", "In 47 random cases with a rate, most of them small, a separate search from other random starts gave one over ten times higher in 1 (2%), by 300,000 times, and over ten times lower in 2.", "DFT refines only the potential's lowest saddle for a stage, unless that fails. ", "No site's model was checked against a measurement on a surface. So a small difference between two sites may be chance."], "molecules": {"Ru(C2H5)Cp(CO)2": {"spin": "singlet", "reacting_bonds": ["Ru–C 2.13 Å, order 0.91"], "charges_e": ["Ru +0.33"], "dipole_D": 2.94, "symmetry_number": 1}, "Si(CH3)(OSiH3)3": {"spin": "singlet", "reacting_bonds": ["Si–C 1.84 Å, order 1.22"], "charges_e": ["Si +0.57"], "dipole_D": 0.15, "symmetry_number": 3}, "Ru(CH3)Cp(CO)2": {"spin": "singlet", "reacting_bonds": ["Ru–C 2.12 Å, order 0.94"], "charges_e": ["Ru +0.33"], "dipole_D": 3.07, "symmetry_number": 1}, "Si(OSiH3)3(CH2CH3)": {"spin": "singlet", "reacting_bonds": ["Si–C 1.84 Å, order 1.16"], "charges_e": ["Si +0.56"], "dipole_D": 0.24, "symmetry_number": 1}}, "reaction_enthalpy_at_298_K_kJ_mol": {"ωB97M-V": 6.3, "PW6B95-D3(BJ)": 7.5, "PBE0-D3(BJ)": 6.1, "r²SCAN-D4": 8.3, "range": "2.2 kJ/mol, of values near zero", "signs": "agree"}, "of_which_zero_point_kJ_mol": -0.3, "reaction_entropy_at_298_K_J_mol_K": 11.2, "ωB97M-V_reaction_free_energy_at_1_bar_kJ_mol": {"100 °C": 2.3, "200 °C": 1.5, "300 °C": 0.8, "400 °C": 0.1}, "paths": [{"whole_spin": "singlet", "tries": 272, "path": "The lowest that one search found. A lower one may exist.", "another_search": "Those tries were in two searches, of which the other gave a path that DFT didn't confirm whole.", "stages": [{"saddle_between": "the reactants' complex and the products' complex, by descents on the potential, whose saddle is like this one", "imaginary_mode_cm-1": "123i", "enthalpy_over_the_free_reactants_at_298_K_kJ_mol": {"ωB97M-V": 280.2, "PW6B95-D3(BJ)": 274.4, "PBE0-D3(BJ)": 269.8, "r²SCAN-D4": 270.6, "range": "10.4 kJ/mol, 4% of their mean size", "signs": "agree"}, "of_which_zero_point_kJ_mol": 0.0, "entropy_at_298_K_J_mol_K": -224.6, "parting": ["Ru–C 2.12 Å, order 0.78", "Si–C 1.98 Å, order 0.88"], "forming": ["Ru–C 2.33 Å, order 0.36", "Si–C 2.73 Å, order 0.12"], "other_bonds_between_the_two": ["Ru–H 2.16 Å, order 0.12", "Ru–Si 2.61 Å, order 0.35"], "charge_on_the_first_reactants_atoms_e": 0.16, "structure_Å": "Ru 0.00 0.00 0.00; C 1.80 -0.06 -1.12; H 1.86 0.63 -1.97; H 2.79 -0.11 -0.64; C 1.24 -1.43 -1.44; H 0.24 -1.67 -0.91; H 0.97 -1.57 -2.50; H 1.86 -2.26 -1.10; C -1.68 -2.17 2.68; H -1.58 -2.46 3.73; C -1.93 -0.91 2.22; H -2.08 -0.01 2.83; C -1.92 -0.92 0.74; H -2.72 -0.36 0.23; C -1.77 -2.35 0.40; H -1.82 -2.75 -0.62; C -1.58 -3.07 1.55; H -1.39 -4.14 1.61; C -0.83 0.76 -1.49; O -1.31 1.24 -2.41; C -0.61 1.49 0.92; O -1.10 2.39 1.42; C 1.31 -1.00 1.65; H 0.37 -1.55 1.46; H 1.31 -0.97 2.75; H 2.13 -1.63 1.27; Si 2.01 0.84 1.45; O 3.60 0.41 1.57; Si 4.58 -0.06 2.80; H 5.96 -0.17 2.27; H 4.14 -1.38 3.33; H 4.54 0.93 3.91; O 2.17 2.25 0.58; Si 3.51 2.96 -0.05; H 3.07 4.23 -0.68; H 4.52 3.26 1.00; H 4.13 2.09 -1.08; O 1.47 1.42 2.89; Si 1.70 2.90 3.57; H 1.42 2.78 5.02; H 0.78 3.90 2.97; H 3.10 3.36 3.37"}], "lowest_complexes_found": [{"what": "the reactants' complex", "enthalpy_over_the_free_reactants_at_298_K_kJ_mol": {"ωB97M-V": -24.6, "PW6B95-D3(BJ)": -24.9, "PBE0-D3(BJ)": -26.2, "r²SCAN-D4": -22.9, "range": "3.3 kJ/mol, 13% of their mean size", "signs": "agree"}, "entropy_at_298_K_J_mol_K": -179.5, "parting": ["Ru–C 2.13 Å, order 0.89", "Si–C 1.84 Å, order 1.23"], "forming": ["Ru–C 4.83 Å, order 0.00", "Si–C 4.25 Å, order 0.00"], "charge_on_the_first_reactants_atoms_e": 0.03}]}], "rates": {"caution": "Some of these results are doubtful; see the notes after them.", "°C": [100, 200, 300, 400], "log10_rate_constant_cm3_per_molecule_and_s": {"ωB97M-V": [-57.4, -48.9, -43.4, -39.5], "PW6B95-D3(BJ)": [-56.6, -48.3, -42.9, -39.0], "PBE0-D3(BJ)": [-55.9, -47.8, -42.4, -38.7], "r²SCAN-D4": [-56.0, -47.9, -42.5, -38.7], "range": [1.5, 1.1, 1.0, 0.8]}, "ωB97M-V_log10_chance_per_collision": [-47.7, -39.3, -33.8, -29.9], "ωB97M-V_limited_at_300_°C_by": "a saddle", "ωB97M-V_tunnelling_factor_at_the_highest_saddle": [1.0, 1.0, 1.0, 1.0], "notes_on_the_results": {"caution": ["The other search's path has no rate, and may lie lower, so the real rate may be far higher than the one given."]}}, "doubts": ["Some of these results are doubtful; see the notes after them."], "notes_on_the_results": {"doubts": ["On the potential the singlet saddle's descent towards the products stops in a strained form, about 253 kJ/mol over them. The way between the two wasn't sought, so the barrier may be higher.", "The other search's path has no rate, and may lie lower, so the real rate may be far higher than the one given."]}, "run_times": ["search over shapes, conformers and spins, with the learned potential OrbMol-v2, 4 runs (19 to 23 atoms): 109 to 219 s each on 4 vCPUs (AMD EPYC).", "ωB97X-D3(BJ) relaxations and vibrations, and single points in four functionals, in PySCF, 2 runs (19 to 22 atoms): 2,860 to 4,046 s each on 8 vCPUs (AMD EPYC).", "ωB97X-D3(BJ) relaxations and vibrations, and single points in four functionals, in PySCF, 2 runs (20 to 23 atoms): 697 to 1,590 s each on 16 vCPUs (AMD EPYC, Intel Xeon).", "search for a reaction's path, with the learned potential OrbMol-v2, 2 runs (42 atoms): 2,814 to 3,977 s each on 16 vCPUs (AMD EPYC, Intel Xeon).", "ωB97X-D3(BJ) saddle search and vibrations, and single points in four functionals, in PySCF, 2 runs (42 atoms): 17,122 to 43,147 s each on 32 vCPUs (AMD EPYC).", "ωB97X-D3(BJ) relaxation of a complex, its vibrations, and single points in four functionals, in PySCF, 2 runs (42 atoms): 13,309 to 21,222 s each on 32 vCPUs (AMD EPYC)."]}